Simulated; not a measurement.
{"series": "added HBr, on bare β-Si₃N₄(10-10)", "what_changes": "the coverage", "about": "These values are gathered from the members' own records, and the series may have further members that aren't given here. A pair of members is compared in the methods that have both. The methods disagree on it if two put it in opposite orders, each by more than any stated margin, and it's otherwise too close to tell if one is within that margin. Signs are counted likewise. A percentage is null where the mean size is within the margin. Agreement between methods doesn't show that they're right.", "quantities": [{"quantity": "the mean energy of HBr(g) → HBr(surface, split or whole), in eV", "methods_and_checks": ["r²SCAN+rVV10, on the lowest structures that a search on learned potentials and DFT's relaxations found. A mean or a change counts from the starting surface. RPBE, rev-vdW-DF2 and HSE06 are single points on the r²SCAN+rVV10 structures and lattice, and of those only rev-vdW-DF2 has dispersion. The cell keeps the untreated lattice, so a modified layer can be strained. Energies have no zero-point, thermal or spin–orbit terms, and none is a barrier. These values haven't been checked against measurements."], "members": [{"member": "0.8 per nm², or 1/6 for each (1×1) cell of the unreconstructed face", "note": "Back bonds broken in the cell: 1. Added atoms that lie beneath a neighbour, other than H on N, O or a halogen: 0. Still whole: 0 of the 1 HBr.", "r²SCAN+rVV10": -4.2, "RPBE": -3.58, "rev-vdW-DF2": -3.93, "HSE06": -4.05}, {"member": "1.5 per nm², or 1/3 for each (1×1) cell of the unreconstructed face", "note": "Back bonds broken in the cell: 3. Added atoms that lie beneath a neighbour, other than H on N, O or a halogen: 0. Still whole: 0 of the 2 HBr.", "r²SCAN+rVV10": -4.32, "RPBE": -3.67, "rev-vdW-DF2": -4.03, "HSE06": -4.16}, {"member": "2.3 per nm², or 1/2 for each (1×1) cell of the unreconstructed face", "note": "Back bonds broken in the cell: 3. Added atoms that lie beneath a neighbour, other than H on N, O or a halogen: 0. Still whole: 0 of the 3 HBr.", "r²SCAN+rVV10": -4.36, "RPBE": -3.72, "rev-vdW-DF2": -4.08, "HSE06": -4.2}, {"member": "3.0 per nm², or 2/3 for each (1×1) cell of the unreconstructed face", "note": "Back bonds broken in the cell: 3. Added atoms that lie beneath a neighbour, other than H on N, O or a halogen: 0. Still whole: 0 of the 4 HBr.", "r²SCAN+rVV10": -4.22, "RPBE": -3.55, "rev-vdW-DF2": -3.95, "HSE06": -4.04}, {"member": "4.5 per nm², or 1 for each (1×1) cell of the unreconstructed face", "note": "Back bonds broken in the cell: 3. Added atoms that lie beneath a neighbour, other than H on N, O or a halogen: 0. Still whole: 0 of the 6 HBr.", "r²SCAN+rVV10": -3.67, "RPBE": -2.97, "rev-vdW-DF2": -3.43, "HSE06": -3.47}, {"member": "6.8 per nm², or 3/2 for each (1×1) cell of the unreconstructed face", "note": "Back bonds broken in the cell: 6. Added atoms that lie beneath a neighbour, other than H on N, O or a halogen: 0. Atoms other than H, N, O, S and halogens that lie over 1.2 Å from the starting places that they best match: 1 Si (up to 4.2 Å; 1 lifted by over 1.5 Å, and at most 2.4). Still whole: 1 of the 9 HBr. New bonds among the surface's own atoms: 1 Si–N.", "r²SCAN+rVV10": -2.66, "RPBE": -1.98, "rev-vdW-DF2": -2.47, "HSE06": -2.41}], "agreement": {"margin": 0.03, "all methods": {"on_each_member's_sign": {"agree": 6, "disagree": 0}, "on_each_pair's_order": {"agree": 14, "disagree": 0, "too_close_to_tell": 1}}, "RPBE against r²SCAN+rVV10": {"on_each_member's_sign": {"agree": 6, "disagree": 0}, "on_each_pair's_order": {"agree": 14, "disagree": 0, "too_close_to_tell": 1}, "mean_difference": 0.66, "mean_absolute_difference_as_percent_of_the_mean_size": 16.9, "mean_absolute_difference_in_changes_between_members_as_percent_of_their_mean_size": 5.2}, "rev-vdW-DF2 against r²SCAN+rVV10": {"on_each_member's_sign": {"agree": 6, "disagree": 0}, "on_each_pair's_order": {"agree": 14, "disagree": 0, "too_close_to_tell": 1}, "mean_difference": 0.257, "mean_absolute_difference_as_percent_of_the_mean_size": 6.6, "mean_absolute_difference_in_changes_between_members_as_percent_of_their_mean_size": 5.9}, "HSE06 against r²SCAN+rVV10": {"on_each_member's_sign": {"agree": 6, "disagree": 0}, "on_each_pair's_order": {"agree": 14, "disagree": 0, "too_close_to_tell": 1}, "mean_difference": 0.183, "mean_absolute_difference_as_percent_of_the_mean_size": 4.7, "mean_absolute_difference_in_changes_between_members_as_percent_of_their_mean_size": 6.1}}}, {"quantity": "the rise of the vacuum level over the slab's inside, in eV", "methods_and_checks": ["r²SCAN+rVV10, on the lowest structures that a search on learned potentials and DFT's relaxations found. A mean or a change counts from the starting surface. RPBE, rev-vdW-DF2 and HSE06 are single points on the r²SCAN+rVV10 structures and lattice, and of those only rev-vdW-DF2 has dispersion. The cell keeps the untreated lattice, so a modified layer can be strained. Energies have no zero-point, thermal or spin–orbit terms, and none is a barrier. These values haven't been checked against measurements. A rebuilt layer's shift of levels depends on the structure that its search ended in, which all the methods share. In 76 such layers a second search moved it by a mean 22% (0.24 eV) in r²SCAN+rVV10, and by up to 2 eV, with a change of sign. It moved 78 plain overlayers' shifts by a mean 4%, and seven of those by 0.05 to 0.5 eV."], "members": [{"member": "0.8 per nm², or 1/6 for each (1×1) cell of the unreconstructed face", "r²SCAN+rVV10": -0.16, "RPBE": -0.15, "rev-vdW-DF2": -0.17, "HSE06": -0.17}, {"member": "1.5 per nm², or 1/3 for each (1×1) cell of the unreconstructed face", "r²SCAN+rVV10": -0.45, "RPBE": -0.41, "rev-vdW-DF2": -0.45, "HSE06": -0.46}, {"member": "2.3 per nm², or 1/2 for each (1×1) cell of the unreconstructed face", "r²SCAN+rVV10": -0.46, "RPBE": -0.41, "rev-vdW-DF2": -0.48, "HSE06": -0.47}, {"member": "3.0 per nm², or 2/3 for each (1×1) cell of the unreconstructed face", "r²SCAN+rVV10": -0.49, "RPBE": -0.43, "rev-vdW-DF2": -0.51, "HSE06": -0.5}, {"member": "4.5 per nm², or 1 for each (1×1) cell of the unreconstructed face", "r²SCAN+rVV10": -0.48, "RPBE": -0.41, "rev-vdW-DF2": -0.52, "HSE06": -0.5}, {"member": "6.8 per nm², or 3/2 for each (1×1) cell of the unreconstructed face", "r²SCAN+rVV10": -0.46, "RPBE": -0.4, "rev-vdW-DF2": -0.5, "HSE06": -0.48}], "agreement": {"margin": 0.03, "all methods": {"on_each_member's_sign": {"agree": 6, "disagree": 0}, "on_each_pair's_order": {"agree": 5, "disagree": 0, "too_close_to_tell": 10}}, "RPBE against r²SCAN+rVV10": {"on_each_member's_sign": {"agree": 6, "disagree": 0}, "on_each_pair's_order": {"agree": 5, "disagree": 0, "too_close_to_tell": 10}, "mean_difference": 0.0483, "mean_absolute_difference_as_percent_of_the_mean_size": 11.6, "mean_absolute_difference_in_changes_between_members_as_percent_of_their_mean_size": 21.3}, "rev-vdW-DF2 against r²SCAN+rVV10": {"on_each_member's_sign": {"agree": 6, "disagree": 0}, "on_each_pair's_order": {"agree": 6, "disagree": 0, "too_close_to_tell": 9}, "mean_difference": -0.0217, "mean_absolute_difference_as_percent_of_the_mean_size": 5.2, "mean_absolute_difference_in_changes_between_members_as_percent_of_their_mean_size": 16.7}, "HSE06 against r²SCAN+rVV10": {"on_each_member's_sign": {"agree": 6, "disagree": 0}, "on_each_pair's_order": {"agree": 6, "disagree": 0, "too_close_to_tell": 9}, "mean_difference": -0.0133, "mean_absolute_difference_as_percent_of_the_mean_size": 3.2, "mean_absolute_difference_in_changes_between_members_as_percent_of_their_mean_size": 4.6}}}, {"quantity": "the energy to take off NH₃(g), in eV", "methods_and_checks": ["r²SCAN+rVV10. Each value is one local removal from the lowest structure that a search found, with ligands from within 5 Å. What stays behind was only relaxed, so a value is an upper bound, and can jump by several eV between members with the atom that was within reach and how well its hole heals. All the methods share those structures, so their agreement doesn't make such a jump a trend in etching. None has been checked against a measurement. RPBE, rev-vdW-DF2 and HSE06 are single points on the r²SCAN+rVV10 structures and lattice, and of those only rev-vdW-DF2 has dispersion. The cell keeps the untreated lattice, so a modified layer can be strained. Energies have no zero-point, thermal or spin–orbit terms, and none is a barrier."], "members": [{"member": "3.0 per nm², or 2/3 for each (1×1) cell of the unreconstructed face", "note": "Bonds cut: 3 Si–N and 3 N–H. It had none of its 3 ligands, and took 3 from other atoms.", "r²SCAN+rVV10": 9.81, "RPBE": 7.84, "rev-vdW-DF2": 8.95, "HSE06": 9.88}, {"member": "4.5 per nm², or 1 for each (1×1) cell of the unreconstructed face", "note": "Bonds cut: 2 Si–N and 2 N–H. It had 1 of its 3 ligands, and took 2 from other atoms.", "r²SCAN+rVV10": 6.97, "RPBE": 5.57, "rev-vdW-DF2": 6.47, "HSE06": 6.74}, {"member": "6.8 per nm², or 3/2 for each (1×1) cell of the unreconstructed face", "note": "Bonds cut: 3 Si–N and 3 N–H. It had none of its 3 ligands, and took 3 from other atoms.", "r²SCAN+rVV10": 5.69, "RPBE": 4.55, "rev-vdW-DF2": 5.25, "HSE06": 5.47}], "agreement": {"margin": 0.03, "all methods": {"on_each_member's_sign": {"agree": 3, "disagree": 0}, "on_each_pair's_order": {"agree": 3, "disagree": 0}}, "RPBE against r²SCAN+rVV10": {"on_each_member's_sign": {"agree": 3, "disagree": 0}, "on_each_pair's_order": {"agree": 3, "disagree": 0}, "mean_difference": -1.5, "mean_absolute_difference_as_percent_of_the_mean_size": 20.1, "mean_absolute_difference_in_changes_between_members_as_percent_of_their_mean_size": 20.1}, "rev-vdW-DF2 against r²SCAN+rVV10": {"on_each_member's_sign": {"agree": 3, "disagree": 0}, "on_each_pair's_order": {"agree": 3, "disagree": 0}, "mean_difference": -0.6, "mean_absolute_difference_as_percent_of_the_mean_size": 8.0, "mean_absolute_difference_in_changes_between_members_as_percent_of_their_mean_size": 10.2}, "HSE06 against r²SCAN+rVV10": {"on_each_member's_sign": {"agree": 3, "disagree": 0}, "on_each_pair's_order": {"agree": 3, "disagree": 0}, "mean_difference": -0.127, "mean_absolute_difference_as_percent_of_the_mean_size": 2.3, "mean_absolute_difference_in_changes_between_members_as_percent_of_their_mean_size": 7.3}}}]}